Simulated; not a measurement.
{"series": "Thermal ALD from Ni(iPr-dad)2 and AlH(CH3)2", "what_changes": "the film or its face", "about": "These values are gathered from the members' own records, and the series may have further members that aren't given here. A pair of members is compared in the methods that have both. The methods disagree on it if two put it in opposite orders, each by more than any stated margin, and it's otherwise too close to tell if one is within that margin. Signs are counted likewise. A percentage is null where the mean size is within the margin. Agreement between methods doesn't show that they're right.", "quantities": [{"quantity": "the lowest temperature at which one dose of the precursor by itself leaves a C atom a nm² in broken ligands, in K", "methods_and_checks": ["Our own mean-field simulations of thermal ALD on one face of the film, every 25 °C from 50 to 650 °C, with rate constants from plane-wave DFT: rev-vdW-DF2's structures and vibrations, and each functional's single points. Doses are 10 Pa of the precursor for 2 s and 100 Pa of each co-reactant for 10 s. optB88-vdW is close kin to rev-vdW-DF2, and RPBE has no dispersion, which can give a molecule a false barrier to landing. The model has only the film's own surface and buries free carbon only where a quantity says so, so it can miss the decomposition that ends a real window. It assumes that by-products never return, so that an uphill cycle can run, that a dose of Si or B limits itself, and that just one layer of a compound film can react in a cycle, and mixes freely. It also assumes that H and a co-reactant's own species don't crowd the precursor's, though in DFT's layers they do. Many windows rest on that, so a note gives rev-vdW-DF2's value with shared crowding where it differs. Each cycle has its own list of steps, whose choice can change a carbon-bearing precursor's growth hundreds of times, and decide whether there is any. A full layer can jam, since a step's products need their whole size in it, which can give a false lack of growth. Growth can be very sensitive to those sizes: making one residue 7% smaller cut one cycle's a hundredfold, and giving fragments that differ only in H their own sizes, in place of one, moved some onsets by over 200 K, in several functionals alike. Growth counts as the film's where it's near its composition, the precursor doesn't go on depositing with its residues, and no one foreign solid stays favoured, with over one atom a nm² of its foreign elements on the face, through all the doses (in unlimited growth, the precursor's) of the last cycle, or of most of the last ones where they swing. One usually is after some dose, so a real film may be impure. Growth doesn't count as self-limited where a longer dose of the precursor, or of a co-reactant with Al or Zn, was found to raise the deposit steeply, to several layers. All four functionals put every checked deposition from a halide, a carbonyl or RuO4 too far uphill, by about half of its enthalpy's mean size, so a lack of growth, or etching, may be false even where they agree. This model missed our pass mark against published processes (70% of each outcome right, and temperatures within 50 K, better than guessing their median and 75% in order). So did an earlier version, whose cases guided its changes. It ran at its own doses, on flat faces, and is fitted to no case, but wasn't built blind to any. Growth counted, self-limited or not, at any temperature that the paper tried, unless one foreign solid stayed favoured. The figures are rev-vdW-DF2's. Its new cases are too few for a pass. Of 6 processes that grew the metal, it grew it in 3, but all of those are just old cases with one more dose. In 6 that grew an oxide or a nitride, it grew no metal, but nothing else either. For 7 precursors, its temperatures of decomposition were a mean 219 K from the published ones (42% of the absolute temperature; +162 K with its sign), or 120 K (23%; +40 K) if their carbon can become graphite, against 85 K for guessing their median. Many of the published ones are only upper bounds, and one is disputed. On the old cases, which are no test of the changes, it grew the metal in 19 of the 24 that did (RPBE in 4, and rev-vdW-DF2 in 2 if every adsorbate crowds every other), and wrongly in 3 of the 11 that didn't. It was off by 78 K (16%; +58 K) in 18 lowest reported temperatures of growth, against 47 K for guessing, and by 267 K (50%; +255 K) in 8 of decomposition, or 126 K (24%; +37 K) with graphite, against 86 K. Temperatures outside 50 to 650 °C count as those ends, and without graphite 9 of the 15 precursors didn't decompose below 650 °C. Most of the processes that grew the metal burn the ligands of Ru, Rh or Ir, and none confirms the model's growth from a chloride, or of a silicide or an aluminide. The model also missed our pass mark on published processes for Co, Cu, Ni, Pt, W and four nitrides, with no silicide or aluminide among them. They were listed beforehand, but the model was then changed after runs on closely related cycles, and a few weren't calculated. In rev-vdW-DF2 it grew the metal in 13 of 15 that did (7 if every adsorbate crowds every other, and 4 in RPBE), though two of those were only a Cu precursor's own decomposition. The count stayed at 13 until more of nitrogen's steps were added, which made it 14, but that came after these results had been seen, so the gain is no test. It grew the metal in just 2 of 12 more that had been set aside as poorer tests. It grew a conducting nitride in 2 of 10 that did, and only from 450 °C. Of 28 that gave an oxide, another nitride or nothing, it wrongly grew the conductor in 11 (4 with that crowding), and nothing in 14. With O₂ or O₃ as the only co-reactant, all 12 processes of Co, Cu, Ni and W really gave oxides, but it gave the metal in 7. It was off by a mean 122 K (23% of the absolute temperature; +89 K with its sign) in 11 lowest reported temperatures of growth, most of all on the nitrides, against 79 K for guessing their median. In 11 temperatures of decomposition, many only bounds and none on Cu or Ni, it was off by 264 K (51%; +264 K), or 135 K (26%; +84 K) with graphite, against 66 K. Those figures count as 650 °C the 2 that didn't grow below that, and the 7 that didn't decompose (1 with graphite)."], "members": [{"member": "NiAl(100)", "note": "None up to 923 K in RPBE. Perhaps lower in rev-vdW-DF2, r²SCAN+rVV10 and optB88-vdW. The precursor's carbon has no sink in the model's main runs, so any that stays shuts the face, and limits the growth by assumption. A lack of deposition by the precursor alone, or a window's upper end, is therefore no sign that it's stable. In the other limit, if its carbon can also become graphite with no barrier, which may be too easy, the precursor alone still stops up to 650 °C in rev-vdW-DF2. Other residues, or fragments that don't reach bare C, can still shut the face, so that is no sign of stability either. In rev-vdW-DF2 and optB88-vdW the equations couldn't be integrated at some temperatures up to 400 °C, which count as giving no growth.", "rev-vdW-DF2": 323.0, "r²SCAN+rVV10": 323.0, "optB88-vdW": 323.0}, {"member": "NiAl(110)", "note": "None up to 923 K in RPBE. Perhaps lower in rev-vdW-DF2, r²SCAN+rVV10 and optB88-vdW. The precursor's carbon has no sink in the model's main runs, so any that stays shuts the face, and limits the growth by assumption. A lack of deposition by the precursor alone, or a window's upper end, is therefore no sign that it's stable. In the other limit, if its carbon can also become graphite with no barrier, which may be too easy, the precursor alone first goes on depositing at 500 °C in rev-vdW-DF2. Only bare C atoms and chains become graphite, so any other fragments can jam the face, and delay that by over 100 K.", "rev-vdW-DF2": 323.0, "r²SCAN+rVV10": 323.0, "optB88-vdW": 323.0}, {"member": "Ni₂Al₃(10-11)", "note": "None up to 923 K in RPBE. Perhaps lower in optB88-vdW. As the precursor lands, a ligand already lets go of much of its hold on the metal, so its binding includes that, and its first barriers aren't those of the whole molecule. Whether a search finds such a form is partly chance, and can make similar precursors' binding differ by over 2 eV. The precursor's carbon has no sink in the model's main runs, so any that stays shuts the face, and limits the growth by assumption. A lack of deposition by the precursor alone, or a window's upper end, is therefore no sign that it's stable. In the other limit, if its carbon can also become graphite with no barrier, which may be too easy, the precursor alone still stops up to 650 °C in rev-vdW-DF2. Other residues, or fragments that don't reach bare C, can still shut the face, so that is no sign of stability either. In RPBE the equations couldn't be integrated at some temperatures up to 400 °C, which count as giving no growth.", "rev-vdW-DF2": 348.0, "r²SCAN+rVV10": 348.0, "optB88-vdW": 323.0}], "agreement": {"margin": 25.0, "all methods": {"on_each_member's_sign": {"agree": 3, "disagree": 0}, "on_each_pair's_order": {"agree": 0, "disagree": 0, "too_close_to_tell": 3}}, "r²SCAN+rVV10 against rev-vdW-DF2": {"on_each_member's_sign": {"agree": 3, "disagree": 0}, "on_each_pair's_order": {"agree": 0, "disagree": 0, "too_close_to_tell": 3}, "mean_difference": 0.0, "mean_absolute_difference_as_percent_of_the_mean_size": 0.0, "mean_absolute_difference_in_changes_between_members_as_percent_of_their_mean_size": null}, "optB88-vdW against rev-vdW-DF2": {"on_each_member's_sign": {"agree": 3, "disagree": 0}, "on_each_pair's_order": {"agree": 0, "disagree": 0, "too_close_to_tell": 3}, "mean_difference": -8.33, "mean_absolute_difference_as_percent_of_the_mean_size": 2.5, "mean_absolute_difference_in_changes_between_members_as_percent_of_their_mean_size": null}}}, {"quantity": "the width of the film's window of self-limited growth up to 400 °C, in K (25 for each temperature in it)", "methods_and_checks": ["Our own mean-field simulations of thermal ALD on one face of the film, every 25 °C from 50 to 650 °C, with rate constants from plane-wave DFT: rev-vdW-DF2's structures and vibrations, and each functional's single points. Doses are 10 Pa of the precursor for 2 s and 100 Pa of each co-reactant for 10 s. optB88-vdW is close kin to rev-vdW-DF2, and RPBE has no dispersion, which can give a molecule a false barrier to landing. The model has only the film's own surface and buries free carbon only where a quantity says so, so it can miss the decomposition that ends a real window. It assumes that by-products never return, so that an uphill cycle can run, that a dose of Si or B limits itself, and that just one layer of a compound film can react in a cycle, and mixes freely. It also assumes that H and a co-reactant's own species don't crowd the precursor's, though in DFT's layers they do. Many windows rest on that, so a note gives rev-vdW-DF2's value with shared crowding where it differs. Each cycle has its own list of steps, whose choice can change a carbon-bearing precursor's growth hundreds of times, and decide whether there is any. A full layer can jam, since a step's products need their whole size in it, which can give a false lack of growth. Growth can be very sensitive to those sizes: making one residue 7% smaller cut one cycle's a hundredfold, and giving fragments that differ only in H their own sizes, in place of one, moved some onsets by over 200 K, in several functionals alike. Growth counts as the film's where it's near its composition, the precursor doesn't go on depositing with its residues, and no one foreign solid stays favoured, with over one atom a nm² of its foreign elements on the face, through all the doses (in unlimited growth, the precursor's) of the last cycle, or of most of the last ones where they swing. One usually is after some dose, so a real film may be impure. Growth doesn't count as self-limited where a longer dose of the precursor, or of a co-reactant with Al or Zn, was found to raise the deposit steeply, to several layers. All four functionals put every checked deposition from a halide, a carbonyl or RuO4 too far uphill, by about half of its enthalpy's mean size, so a lack of growth, or etching, may be false even where they agree. This model missed our pass mark against published processes (70% of each outcome right, and temperatures within 50 K, better than guessing their median and 75% in order). So did an earlier version, whose cases guided its changes. It ran at its own doses, on flat faces, and is fitted to no case, but wasn't built blind to any. Growth counted, self-limited or not, at any temperature that the paper tried, unless one foreign solid stayed favoured. The figures are rev-vdW-DF2's. Its new cases are too few for a pass. Of 6 processes that grew the metal, it grew it in 3, but all of those are just old cases with one more dose. In 6 that grew an oxide or a nitride, it grew no metal, but nothing else either. For 7 precursors, its temperatures of decomposition were a mean 219 K from the published ones (42% of the absolute temperature; +162 K with its sign), or 120 K (23%; +40 K) if their carbon can become graphite, against 85 K for guessing their median. Many of the published ones are only upper bounds, and one is disputed. On the old cases, which are no test of the changes, it grew the metal in 19 of the 24 that did (RPBE in 4, and rev-vdW-DF2 in 2 if every adsorbate crowds every other), and wrongly in 3 of the 11 that didn't. It was off by 78 K (16%; +58 K) in 18 lowest reported temperatures of growth, against 47 K for guessing, and by 267 K (50%; +255 K) in 8 of decomposition, or 126 K (24%; +37 K) with graphite, against 86 K. Temperatures outside 50 to 650 °C count as those ends, and without graphite 9 of the 15 precursors didn't decompose below 650 °C. Most of the processes that grew the metal burn the ligands of Ru, Rh or Ir, and none confirms the model's growth from a chloride, or of a silicide or an aluminide. The model also missed our pass mark on published processes for Co, Cu, Ni, Pt, W and four nitrides, with no silicide or aluminide among them. They were listed beforehand, but the model was then changed after runs on closely related cycles, and a few weren't calculated. In rev-vdW-DF2 it grew the metal in 13 of 15 that did (7 if every adsorbate crowds every other, and 4 in RPBE), though two of those were only a Cu precursor's own decomposition. The count stayed at 13 until more of nitrogen's steps were added, which made it 14, but that came after these results had been seen, so the gain is no test. It grew the metal in just 2 of 12 more that had been set aside as poorer tests. It grew a conducting nitride in 2 of 10 that did, and only from 450 °C. Of 28 that gave an oxide, another nitride or nothing, it wrongly grew the conductor in 11 (4 with that crowding), and nothing in 14. With O₂ or O₃ as the only co-reactant, all 12 processes of Co, Cu, Ni and W really gave oxides, but it gave the metal in 7. It was off by a mean 122 K (23% of the absolute temperature; +89 K with its sign) in 11 lowest reported temperatures of growth, most of all on the nitrides, against 79 K for guessing their median. In 11 temperatures of decomposition, many only bounds and none on Cu or Ni, it was off by 264 K (51%; +264 K), or 135 K (26%; +84 K) with graphite, against 66 K. Those figures count as 650 °C the 2 that didn't grow below that, and the 7 that didn't decompose (1 with graphite)."], "members": [{"member": "NiAl(100)", "note": "The precursor's carbon has no sink in the model's main runs, so any that stays shuts the face, and limits the growth by assumption. A lack of deposition by the precursor alone, or a window's upper end, is therefore no sign that it's stable. In the other limit, if its carbon can also become graphite with no barrier, which may be too easy, the precursor alone still stops up to 650 °C in rev-vdW-DF2. Other residues, or fragments that don't reach bare C, can still shut the face, so that is no sign of stability either. In rev-vdW-DF2 and optB88-vdW the equations couldn't be integrated at some temperatures up to 400 °C, which count as giving no growth.", "rev-vdW-DF2": 0.0, "r²SCAN+rVV10": 0.0, "optB88-vdW": 0.0, "RPBE": 0.0}, {"member": "NiAl(110)", "note": "The precursor's carbon has no sink in the model's main runs, so any that stays shuts the face, and limits the growth by assumption. A lack of deposition by the precursor alone, or a window's upper end, is therefore no sign that it's stable. In the other limit, if its carbon can also become graphite with no barrier, which may be too easy, the precursor alone first goes on depositing at 500 °C in rev-vdW-DF2. Only bare C atoms and chains become graphite, so any other fragments can jam the face, and delay that by over 100 K. Near or below the simulated amounts of Al(CH3)*, DFT's layers rebuild the face or react, so their saturation is unsure, and a real face may go on reacting.", "rev-vdW-DF2": 0.0, "r²SCAN+rVV10": 0.0, "optB88-vdW": 0.0, "RPBE": 0.0}, {"member": "Ni₂Al₃(10-11)", "note": "As the precursor lands, a ligand already lets go of much of its hold on the metal, so its binding includes that, and its first barriers aren't those of the whole molecule. Whether a search finds such a form is partly chance, and can make similar precursors' binding differ by over 2 eV. The precursor's carbon has no sink in the model's main runs, so any that stays shuts the face, and limits the growth by assumption. A lack of deposition by the precursor alone, or a window's upper end, is therefore no sign that it's stable. In the other limit, if its carbon can also become graphite with no barrier, which may be too easy, the precursor alone still stops up to 650 °C in rev-vdW-DF2. Other residues, or fragments that don't reach bare C, can still shut the face, so that is no sign of stability either. In RPBE the equations couldn't be integrated at some temperatures up to 400 °C, which count as giving no growth.", "rev-vdW-DF2": 0.0, "r²SCAN+rVV10": 0.0, "optB88-vdW": 0.0, "RPBE": 0.0}], "agreement": {"margin": 25.0, "all methods but RPBE": {"on_each_member's_sign": {"agree": 0, "disagree": 0, "too_close_to_tell": 3}, "on_each_pair's_order": {"agree": 0, "disagree": 0, "too_close_to_tell": 3}}, "all methods": {"on_each_member's_sign": {"agree": 0, "disagree": 0, "too_close_to_tell": 3}, "on_each_pair's_order": {"agree": 0, "disagree": 0, "too_close_to_tell": 3}}, "r²SCAN+rVV10 against rev-vdW-DF2": {"on_each_member's_sign": {"agree": 0, "disagree": 0, "too_close_to_tell": 3}, "on_each_pair's_order": {"agree": 0, "disagree": 0, "too_close_to_tell": 3}, "mean_difference": 0.0, "mean_absolute_difference_as_percent_of_the_mean_size": null, "mean_absolute_difference_in_changes_between_members_as_percent_of_their_mean_size": null}, "optB88-vdW against rev-vdW-DF2": {"on_each_member's_sign": {"agree": 0, "disagree": 0, "too_close_to_tell": 3}, "on_each_pair's_order": {"agree": 0, "disagree": 0, "too_close_to_tell": 3}, "mean_difference": 0.0, "mean_absolute_difference_as_percent_of_the_mean_size": null, "mean_absolute_difference_in_changes_between_members_as_percent_of_their_mean_size": null}, "RPBE against rev-vdW-DF2": {"on_each_member's_sign": {"agree": 0, "disagree": 0, "too_close_to_tell": 3}, "on_each_pair's_order": {"agree": 0, "disagree": 0, "too_close_to_tell": 3}, "mean_difference": 0.0, "mean_absolute_difference_as_percent_of_the_mean_size": null, "mean_absolute_difference_in_changes_between_members_as_percent_of_their_mean_size": null}}}]}